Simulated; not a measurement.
{"formula": "GeNb3(PO4)6", "space_group": "R3", "property": "magnetic ground state among collinear orders", "method": {"name": "r²SCAN", "program": "dft", "known_error": "On insulators without a U in our tests, it told rightly whether a magnet has a net moment or is an antiferromagnet in 124 of 135, missed measured ordered moments by 0.4 μB on average, and gave an order to 9 of 22 that really have none. Its competing phases and elements may have used one too. Put on one zero, their energies agreed within 0.13 meV per atom in nine of ten, but about one magnetic run in fifty ended in another state."}, "notes": ["The moments are spins alone, and a site's is that within a sphere whose radius is about 0.4 of its atom's shortest bond. That holds only a third to three quarters of a 4d or 5d ion's spin.", "A label such as Nb2 counts that element's sites, in the structure's order."], "caution": "Some of these results are doubtful; see the notes after them.", "values": {"magnetic_order": "ferromagnetic", "kind_of_order_is_decided_in_this_method": true, "net_moment_μB_per_formula_unit": 1.0, "magnetisation_T": 0.025, "site_moments_μB": {"Nb2": 0.16, "Nb3": 0.33}, "list_of_orders": [{"order": "parallel spins", "energy_meV_per_magnetic_atom": 0}, {"order": "spins opposed in 1/3 of the Nb2–Nb3 pairs at 5.59 Å", "energy_meV_per_magnetic_atom": 2.9}, {"order": "spins opposed in 2/3 of the Nb2–Nb3 pairs at 5.59 Å", "energy_meV_per_magnetic_atom": 3.9}, {"order": "spins opposed in all of the Nb2–Nb3 pairs at 5.59 Å", "energy_meV_per_magnetic_atom": 5.9}]}, "structure": {"cell": {"a": 8.596, "c": 21.894}, "sites": [["Ge", "3a", 0, 0, -0.0011], ["Nb", "3a", 0, 0, 0.2159], ["Nb", "3a", 0, 0, 0.4968], ["Nb", "3a", 0, 0, 0.7125], ["P", "9b", 0.0088, 0.2797, 0.1017], ["P", "9b", 0.0162, 0.7171, 0.6063], ["O", "9b", -0.0038, 0.8069, 0.2637], ["O", "9b", 0.0489, 0.2173, 0.7607], ["O", "9b", 0.0299, 0.8255, 0.5487], ["O", "9b", 0.0571, 0.2018, 0.0472], ["O", "9b", 0.1604, 0.7018, 0.3275], ["O", "9b", 0.164, 0.4719, 0.1101], ["O", "9b", 0.1565, 0.4816, 0.8275], ["O", "9b", 0.1934, 0.7216, 0.6146]], "relaxed_in": "r²SCAN", "starting_structure": "a guess, made by putting other elements into another crystal's structure, and relaxing or resizing it with learned potentials"}, "ground_state": {"method": "r²SCAN", "program": "dft", "energy_above_hull_meV_per_atom": 1}, "notes_on_the_results": {"notes": ["By their coarse meshes of k-points, the list's energies can be several meV off.", "This is the lowest state found from nine collinear starts. The list's distances and energies, per magnetic atom, are from rougher runs with fewer k-points, on the structure relaxed from parallel spins. With the full k-points, and relaxed only where that promised a gain, the best other state lies 2.7 meV per magnetic atom higher. The list leaves out the state without moments, which lies at +214. The atoms that count as magnetic here are 1/3 of the Nb.", "Without a U, the gap in r²SCAN of a compound with moments on an open d shell can be several times too narrow."]}}